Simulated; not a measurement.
{"material": "F-43m ZnS(110) on Cmcm CaPtO₃(110)", "family": "junctions of semiconductors and insulators", "design": {"substrate": "CaPtO3", "film": "ZnS", "fit": 1}, "method": "One abrupt interface between two stoichiometric slabs in vacuum, at 0 K, with the film strained to the substrate. Indices are on the axes of each space group's standard setting. Each crystal was relaxed beforehand in r²SCAN+rVV10 in VASP. The learned potential PET-MAD ranked its faces and endings, and with D3 chose the arrangement, and but for magnetic metals and some other magnets set the film's thinning and inner displacements and each slab's far face, which DFT holds as they are. r²SCAN+rVV10 in our DFT code (PAW, 480 eV, dipole correction) relaxed up to 6 Å on each side of the interface, and the same atoms of each slab alone, for up to three pairs of endings. The values are those of the pair with the highest work of separation less the cost of its two cuts, which is the potential's less what the bare slabs gain in DFT. Band edges are those of the unstrained bulk crystals in HSE06, plus any spin–orbit shift from r²SCAN in VASP, lined up by the atoms' potentials in each slab's middle, and followed to the interface along any field there.", "check_against_measurements": {"summary": "The valence offsets were compared with published measurements on 103 pairs, whatever face was measured, and the conduction offsets on 40, many of them derived from measured gaps. They were 0.91 and 0.93 eV off (root mean square). Half of the valence offsets were within 0.38 eV, but 19 missed by over 1 eV, and the worst by 3.9 eV. Sorted afterwards, those with a face that is said to be made neutral by a partly filled plane, or with a warning of a field, did no better than predicting no change, and those with a gap of over 6 eV were about 1.2 eV off. The work and the dipole are unchecked. About a fifth of the library was added after this comparison: most of its magnets, ordered alloys and semimetals, every crystal of over 24 atoms, and those with Pr, Nd or a noble gas.", "properties": {"valence offset": {"bar": "missed, with a mean error in a change of 0.92 eV, against a bar of 0.35 and 1.76 for predicting no change", "least_change_taken_as_resolved": "0.95 eV"}, "conduction offset": {"bar": "missed, with a mean error in a change of 0.70 eV, against a bar of 0.35 and 1.42 for predicting no change", "least_change_taken_as_resolved": "0.95 eV"}}}, "known_limit": "Our DFT code often warns that a k-mesh, which is shifted off Γ, lacks the crystal's symmetry. For 107 bulk crystals with that warning, the HSE06 gaps were within 0.1 eV of VASP's. Its effect on the slabs is untested.", "warnings": ["Nothing tests how far the two crystals would react in time, or whether this interface could be grown. Other faces, endings or oxygen contents can give very different values."], "caution": "Some of these results are doubtful; see the notes after them.", "substrate": {"formula": "CaPtO3", "space_group": "Cmcm", "lattice_lengths_A": [3.142, 9.849, 7.357], "face": "(110)", "cells_in_the_ending": 1, "outer_planes_before_relaxing": "O₂, Ca at 0.4 Å, Pt₂O at 1.0 Å, O at 1.4 Å", "on_the_relaxed_bare_face": "each element's outermost atom lies at a depth of 0.0 Å for O, 0.4 Å for Ca and 1.1 Å for Pt", "hse06_gap_eV": 3.11, "r2scan_rvv10_gap_without_spin_orbit_coupling_eV": 1.64, "spin_orbit_coupling_included": true, "bare_ionisation_energy_eV": 6.28, "bare_electron_affinity_eV": 3.17}, "film": {"formula": "ZnS", "space_group": "F-43m", "lattice_lengths_A": [5.37, 5.37, 5.37], "face": "(110)", "cells_in_the_ending": 1, "outer_planes_before_relaxing": "ZnS, ZnS at 1.9 Å", "on_the_relaxed_bare_face": "each element's outermost atom lies at a depth of 0.0 Å for S and 0.6 Å for Zn", "note": "The lattice lengths are the unstrained crystal's, and the bare levels the strained film's.", "hse06_gap_eV": 3.4, "r2scan_rvv10_gap_without_spin_orbit_coupling_eV": 2.7, "spin_orbit_coupling_included": true, "bare_ionisation_energy_eV": 6.78, "bare_electron_affinity_eV": 3.37}, "fit": "2 cells of ZnS(110) on 1 of CaPtO₃(110), with [001] along [1-10], in 38.0 Å² and 120 atoms; the film is strained by −3.1% and −3.8% in the plane and +2.9% along its normal", "values": {"valence_offset_eV": -0.78, "conduction_offset_eV": -0.49, "work_of_separation_J_per_m2": 1.62, "shortest_distance_across_A": 1.97, "interface_dipole_eV": -0.29, "alignment": "staggered (type II), with the lower conduction edge in ZnS and the higher valence edge in CaPtO₃"}, "standard_errors": {}, "definitions": {"valence_offset_eV": "The film's valence edge less the substrate's.", "conduction_offset_eV": "The film's conduction edge less the substrate's.", "work_of_separation_J_per_m2": "The energy to part the interface into two relaxed slabs, with the film still strained.", "shortest_distance_across_A": "The shortest distance between an atom of the substrate and one of the film.", "interface_dipole_eV": "How far joining raises the film's levels against the substrate's, from where a common vacuum level puts them."}, "search": ["the learned potential PET-MAD, with D3's dispersion, relaxed 32 placings of 2 pairs of endings, and has a work of separation of 1.75 J/m² for this one", "CaPtO₃ ends, before relaxing and in one cell of its face, in O₂, Ca at 0.4 Å, Pt₂O at 1.0 Å, O at 1.4 Å", "ZnS ends, before relaxing and in one cell of its face, in ZnS, ZnS at 1.9 Å"], "other_endings": ["in the same DFT with CaPtO₃ ending in O, O at 0.8 Å, Ca at 1.1 Å, Pt₂O at 1.8 Å (the cut goes through a plane of O₂, and leaves it partly filled, with O), which ranks 0.47 J/m² behind: valence offset −0.13 eV, conduction offset +0.17 eV, dipole −0.10 eV and work of separation 1.32 J/m², with a bare ionisation energy of 6.75 eV for CaPtO₃ and Zn–O nearest across (its joined cell's furthest atom, of Zn, moved 1.18 Å; less sure, for states deep in a bare slab's gap)"], "bonding": "shortest distance across 1.97 Å (Zn–O, the film's atom first); contacts within 1.17 times their covalent radii and 0.7 Å of both atoms' shortest: Zn–O 5.3 per nm² at 1.97 Å, S–Pt 5.3 per nm² at 2.44 Å, S–Ca 5.3 per nm² at 2.98–2.99 Å, Zn–Ca 2.6 per nm² at 3.29 Å", "structure": {"cell_A": [[5.169, 0.0, 0.0], [0.0, 7.357, 0.0], [0.0, 0.0, 56.0]], "symbols": "O O Ca O Pt Pt O Ca O O O O Ca O Pt Pt O Ca O O O O Ca O Pt Pt O Ca O O O O Ca O Pt Pt O Ca O O O O Ca O Pt Pt O Ca O O O O Ca O Pt Pt O Ca O O O O Ca O Pt Pt O Ca O O O O Ca O Pt Pt O Ca O O Zn S Zn S Zn S Zn S Zn S Zn S Zn S Zn S Zn S Zn S Zn S Zn S Zn S Zn S Zn S Zn S Zn S Zn S Zn S Zn S", "substrate_atoms": 80, "positions_from_the_learned_potential_A": [[3.3, 7.21, 6.89], [3.29, 3.85, 6.89], [4.43, 1.85, 7.31], [1.18, 5.52, 7.61], [1.82, 3.72, 8.07], [1.82, 7.33, 8.07], [2.48, 1.85, 8.36], [4.24, 5.53, 8.34], [5.12, 0.32, 9.11], [5.12, 3.36, 9.11], [2.25, 7.06, 9.99], [2.25, 3.98, 9.99], [3.47, 1.84, 10.35], [4.98, 5.52, 10.66], [0.56, 3.68, 11.03], [0.56, 7.36, 11.03], [1.33, 1.84, 11.3], [2.97, 5.52, 11.72], [4.04, 0.35, 12.14], [4.04, 3.33, 12.14], [1.29, 7.01, 12.91], [1.29, 4.03, 12.91], [2.44, 1.84, 13.28], [4.0, 5.52, 13.78], [4.77, 3.68, 14.02], [4.77, 0.0, 14.02], [0.38, 1.84, 14.27], [1.94, 5.52, 14.77], [3.09, 0.35, 15.13], [3.09, 3.33, 15.13], [0.34, 7.01, 15.91], [0.34, 4.03, 15.91], [1.49, 1.84, 16.27], [3.04, 5.52, 16.77], [3.82, 3.68, 17.02], [3.82, 0.0, 17.02], [4.6, 1.84, 17.27], [0.99, 5.52, 17.76], [2.13, 0.35, 18.13], [2.13, 3.33, 18.13], [4.55, 7.01, 18.9], [4.55, 4.03, 18.9], [0.53, 1.84, 19.27], [2.09, 5.52, 19.76], [2.86, 3.68, 20.01], [2.86, 0.0, 20.01], [3.64, 1.84, 20.26], [0.03, 5.52, 20.76], [1.18, 0.35, 21.12], [1.18, 3.33, 21.12], [3.6, 7.01, 21.89], [3.6, 4.03, 21.89], [4.74, 1.84, 22.26], [1.13, 5.52, 22.76], [1.91, 3.68, 23.0], [1.91, 0.0, 23.0], [2.69, 1.84, 23.25], [4.24, 5.52, 23.75], [0.22, 0.35, 24.11], [0.22, 3.33, 24.11], [2.64, 7.02, 24.88], [2.64, 4.02, 24.88], [3.78, 1.84, 25.27], [0.18, 5.52, 25.74], [0.96, 3.68, 25.99], [0.96, 7.35, 25.99], [1.72, 1.84, 26.24], [3.3, 5.52, 26.76], [4.45, 0.3, 27.11], [4.45, 3.38, 27.11], [1.7, 6.99, 27.86], [1.7, 4.04, 27.86], [2.7, 1.84, 28.32], [4.4, 5.52, 28.83], [5.16, 3.67, 28.98], [5.16, 0.0, 28.98], [0.68, 1.84, 29.22], [2.36, 5.52, 29.74], [3.44, 0.34, 29.95], [3.44, 3.33, 29.96], [2.22, 0.0, 48.51], [3.31, 1.84, 49.11], [4.41, 5.52, 47.09], [0.61, 7.36, 46.95], [1.86, 7.35, 45.01], [3.22, 5.51, 45.06], [4.43, 1.83, 43.08], [0.61, 7.35, 43.08], [1.84, 7.35, 41.13], [3.2, 1.83, 41.13], [4.43, 5.51, 39.18], [0.61, 7.35, 39.17], [1.84, 7.35, 37.22], [3.2, 5.51, 37.22], [4.46, 5.51, 35.32], [0.63, 7.36, 35.24], [1.91, 0.07, 33.31], [3.14, 5.51, 33.41], [4.8, 5.53, 31.94], [0.69, 0.01, 31.33], [2.22, 3.68, 48.51], [3.31, 5.52, 49.11], [4.41, 1.84, 47.09], [0.61, 3.68, 46.95], [1.86, 3.67, 45.01], [3.22, 1.83, 45.06], [4.43, 5.51, 43.08], [0.61, 3.67, 43.08], [1.84, 3.67, 41.13], [3.2, 5.51, 41.13], [4.43, 1.83, 39.18], [0.61, 3.67, 39.17], [1.84, 3.67, 37.22], [3.2, 1.83, 37.22], [4.44, 1.84, 35.28], [0.63, 3.67, 35.24], [1.91, 3.6, 33.3], [3.28, 1.84, 33.29], [4.04, 1.84, 31.1], [0.68, 3.69, 31.33]], "relaxed_positions_A": [[3.3, 7.21, 6.89], [3.29, 3.85, 6.89], [4.43, 1.85, 7.31], [1.18, 5.52, 7.61], [1.82, 3.72, 8.07], [1.82, 7.33, 8.07], [2.48, 1.85, 8.36], [4.24, 5.53, 8.34], [5.12, 0.32, 9.11], [5.12, 3.36, 9.11], [2.25, 7.06, 9.99], [2.25, 3.98, 9.99], [3.47, 1.84, 10.35], [4.98, 5.52, 10.66], [0.56, 3.68, 11.03], [0.56, 7.36, 11.03], [1.33, 1.84, 11.3], [2.97, 5.52, 11.72], [4.04, 0.35, 12.14], [4.04, 3.33, 12.14], [1.29, 7.01, 12.91], [1.29, 4.03, 12.91], [2.44, 1.84, 13.28], [4.0, 5.52, 13.78], [4.77, 3.68, 14.02], [4.77, 0.0, 14.02], [0.38, 1.84, 14.27], [1.94, 5.52, 14.77], [3.09, 0.35, 15.13], [3.09, 3.33, 15.13], [0.34, 7.01, 15.91], [0.34, 4.03, 15.91], [1.49, 1.84, 16.27], [3.04, 5.52, 16.77], [3.82, 3.68, 17.02], [3.82, 0.0, 17.02], [4.6, 1.84, 17.27], [0.99, 5.52, 17.76], [2.13, 0.35, 18.13], [2.13, 3.33, 18.13], [4.55, 7.01, 18.9], [4.55, 4.03, 18.9], [0.53, 1.84, 19.27], [2.09, 5.52, 19.76], [2.86, 3.68, 20.01], [2.86, 0.0, 20.01], [3.64, 1.84, 20.26], [0.03, 5.52, 20.76], [1.18, 0.35, 21.12], [1.18, 3.33, 21.12], [3.6, 7.01, 21.89], [3.6, 4.03, 21.89], [4.74, 1.84, 22.26], [1.13, 5.52, 22.76], [1.91, 3.68, 23.0], [1.91, 0.0, 23.0], [2.69, 1.84, 23.25], [4.24, 5.52, 23.75], [0.22, 0.35, 24.11], [0.22, 3.33, 24.11], [2.64, 7.01, 24.88], [2.64, 4.03, 24.88], [3.78, 1.84, 25.25], [0.18, 5.52, 25.74], [0.96, 3.69, 25.99], [0.96, 7.35, 25.99], [1.73, 1.84, 26.23], [3.3, 5.52, 26.74], [4.45, 0.31, 27.11], [4.45, 3.37, 27.11], [1.71, 6.99, 27.85], [1.71, 4.05, 27.85], [2.74, 1.84, 28.28], [4.4, 5.52, 28.81], [5.18, 3.67, 28.98], [5.18, 0.01, 28.98], [0.73, 1.84, 29.18], [2.35, 5.52, 29.68], [3.45, 0.35, 29.94], [3.45, 3.33, 29.94], [2.24, 0.01, 48.53], [3.33, 1.85, 49.12], [4.42, 5.53, 47.1], [0.62, 7.36, 46.96], [1.87, 7.36, 45.02], [3.24, 5.52, 45.08], [4.44, 1.84, 43.1], [0.63, 7.36, 43.1], [1.86, 7.36, 41.15], [3.21, 1.84, 41.15], [4.44, 5.52, 39.19], [0.63, 7.36, 39.19], [1.86, 7.36, 37.24], [3.21, 5.52, 37.24], [4.47, 5.52, 35.33], [0.65, 7.36, 35.26], [1.91, 0.07, 33.3], [3.15, 5.52, 33.43], [4.77, 5.52, 31.91], [0.68, 0.0, 31.32], [2.24, 3.69, 48.53], [3.33, 5.53, 49.12], [4.42, 1.85, 47.1], [0.62, 3.69, 46.96], [1.87, 3.68, 45.02], [3.24, 1.84, 45.08], [4.44, 5.52, 43.1], [0.63, 3.68, 43.1], [1.86, 3.68, 41.15], [3.21, 5.52, 41.15], [4.44, 1.84, 39.19], [0.63, 3.68, 39.19], [1.86, 3.68, 37.24], [3.21, 1.84, 37.24], [4.46, 1.84, 35.29], [0.65, 3.67, 35.26], [1.91, 3.61, 33.29], [3.29, 1.84, 33.31], [4.03, 1.84, 31.09], [0.68, 3.68, 31.32]], "largest_force_eV_per_A": 0.019}, "notes_on_the_results": {"warnings": ["Alone, the slab of CaPtO₃ has states deep in its gap, as a face that isn't fully reconstructed does. Its bare levels, the dipole and the work may therefore be far from a real surface's, and so may the line-up where the crystals hardly bond."]}, "run_times": ["structure search with the learned potential PET-MAD and D3 (120 atoms): 301 s on 16 vCPUs (AMD EPYC).", "r²SCAN+rVV10 potentials and edges of a bulk crystal in our DFT code, 2 runs (2 to 10 atoms): 4 to 5 s each on 16 vCPUs (AMD EPYC).", "HSE06 band edges of a bulk crystal in our DFT code, 2 runs (2 to 10 atoms): 6 to 9 s each on 16 vCPUs (AMD EPYC, Intel Xeon).", "r²SCAN+rVV10 relaxation of a slab in our DFT code, 5 runs (40 to 120 atoms): 40 to 304 s each on 16 vCPUs (AMD EPYC).", "r²SCAN+rVV10 single point of a slab in our DFT code, 5 runs (40 to 120 atoms): 22 to 231 s each on 16 vCPUs (AMD EPYC)."]}